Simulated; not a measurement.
{"formula": "FrGdTe4", "space_group": "P4/nbm", "property": "magnetic ordering temperature, exchange couplings and magnons", "method": {"name": "r²SCAN+rVV10 fit to collinear orders' energies, with a classical Monte Carlo", "program": "The DFT code and UppASD 6.0.2", "known_error": "Our tests had too few crystals with such spins to give its error."}, "notes": ["The Curie–Weiss temperature is much rougher than an ordering temperature, and can have the wrong sign where couplings compete.", "A coupling's neighbours are the number of such pairs that an atom of its first site has, on average.", "With the same couplings, quantum spins S would have mean-field and Curie–Weiss temperatures (S + 1)/S times as large as these classical ones.", "The model leaves out the spins' dipolar energy, which matters where they order at a few kelvin.", "The values leave out spin–orbit coupling.", "The remaining notes are on the crystal's structure and ground state.", "Nearly all the compounds of Fr from which the hull is built are copies of like elements' compounds, so a missing competing phase is likelier than usual.", "r²SCAN+rVV10 can choose the wrong magnetic order, or give one to a crystal that really has none."], "caution": "Some of these results are doubtful; see the notes after them.", "structure": {"origin_choice": 2, "cell": {"a": 6.884, "c": 9.603}, "sites": [["Fr", "2a", 0.25, 0.25, 0], ["Gd", "2b", 0.25, 0.25, 0.5], ["Te", "8m", 0.1062, 0.8938, 0.3087]], "relaxed_in": "r²SCAN+rVV10", "starting_structure": "a guess, made by putting other elements into another crystal's structure, with its cell estimated from like compounds, by learned potentials and a fit to DFT's volumes"}, "values": {"neel_temperature_K": 2.8, "mean_field_temperature_K": 7.3, "curie_weiss_temperature_K": -16, "model_keeps_the_order": true, "magnon_bandwidth_meV": 0.85, "fastest_magnon_speed_km_per_s": 0.62, "mean_spins_with_what_they_induce_μB": {"Gd": 7.0}, "chief_couplings": [{"pair": "Gd–Gd", "distance_Å": 4.87, "neighbours": 4, "spins": "half opposed", "J_meV": -0.54}, {"pair": "Gd–Gd", "distance_Å": 6.88, "neighbours": 4, "spins": "opposed", "J_meV": -0.47}]}, "ground_state": {"method": "r²SCAN+rVV10", "program": "dft", "energy_above_hull_meV_per_atom": 0, "magnetic_order": "antiferromagnetic"}, "notes_on_the_results": {"notes": ["The couplings are from the energies of collinear orders, with the relaxed crystal held. 11 runs were made, in cells of up to 24 atoms, of which 2 are left out, for moments that changed their sizes or directions. The k-meshes have 18 to 36 points.", "They are fitted to E = −Σ J e·e over pairs of unit vectors, so a positive J favours parallel spins. There are 3 couplings, out to 9.6 Å, which take in those of longer bonds. Of the couplings, 1 is too small to tell from none, and taken as none. The fit misses the energies by 0.04 meV per spin, where those energies span 3.0 meV per spin. So large a misfit could hide weak couplings that matter, so the results are rough.", "All of one atom's couplings add up to: Gd +1.89 meV. In such a sum each counts as positive where it favours this order. In the model, parallel spins lie 3.0 meV per spin above this order, with the structure held.", "In the model this order is stable against every small turn, so no spiral, canting or other order lies lower.", "In one direction its order has next to no stiffness, since its layers or chains are hardly coupled or since couplings cancel, and a lone layer or chain of such spins never quite orders. So the Monte Carlo's figure is only an estimate: the temperature at which the order spreads across the finite sample that was simulated, or across one of its layers. Whether and where the real crystal orders would depend on its anisotropy and on quantum fluctuations, which are left out. Couplings that oppose this order cancel 36% of those that favour it. The Monte Carlo's figure is sensitive to errors in that share.", "The magnons are from linear spin-wave theory without anisotropy. The lowest branch's long waves travel at up to 0.33 km/s. Another branch, with little or no gap, reaches 0.62 km/s, by the same theory in our own scripts. The second is taken as the magnons' speed.", "The remaining notes are on the crystal's structure and ground state.", "In r²SCAN+rVV10, a gap as narrow as this crystal's is often half the real one, or less."]}, "run_times": {"this_property": ["r²SCAN+rVV10 single point, 9 runs (24 atoms, spin-polarised): from 93 s (18 k-points) to 8.8 min (24 k-points) on 16 vCPUs, summing to 37 min.", "r²SCAN+rVV10 single point, 2 runs (12 atoms, 36 k-points, spin-polarised): 4.1 to 23 min each on 4 vCPUs (Intel Xeon).", "UppASD, classical Heisenberg Monte Carlo temperature scan with the model's ground state and spin waves (4 spins and 16 couplings per cell, supercells of some thousands of spins): 20 s on 16 vCPUs (Intel Xeon).", "Together these used 12 vCPU-hours."]}}